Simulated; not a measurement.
{"formula": "FrDyTe4", "space_group": "P4/nbm", "property": "effective masses", "method": {"name": "r²SCAN+rVV10 without spin–orbit coupling or phonons, as the bare bands' conductivity masses, averaged over each edge's carriers at 300 K", "program": "Our DFT code and BoltzTraP2 26.3.1"}, "notes": ["A carrier's mass is the harmonic mean over directions.", "The distance to the next band is the least at one k-point, among the states within 0.1 eV of the edge.", "Spin–orbit coupling on its heavy atoms can change the masses markedly.", "Real 4f levels, which are left out, can lie within the gap, and then take the place of a band edge.", "Values are capped at 50 mₑ. A heavier mass is only rough, and the interpolation's noise can make it far too light.", "Coordinates of k are in the reciprocal axes of the conventional cell.", "The remaining notes are on the crystal's structure and ground state.", "Nearly all the compounds of Fr from which the hull is built are copies of like elements' compounds, so a missing competing phase is likelier than usual.", "Dy is calculated as trivalent, with its 4f electrons held in the core, so their moment and levels are left out. Its PAW file is pslibrary's, regenerated with an added f projector that was set by agreement with VASP.", "Without spin–orbit coupling, a narrow gap in r²SCAN+rVV10 of a compound of Sb, Te, Hg or Tl can be too wide as well as too narrow.", "The ground state's values with spin–orbit coupling are our DFT code's without it, plus the changes that VASP finds in r²SCAN, since our DFT code can't add it with our PAW files that hold 4f electrons in the core."], "caution": "Some of these results are doubtful; see the notes after them.", "structure": {"origin_choice": 2, "cell": {"a": 6.851, "c": 9.563}, "sites": [["Fr", "2a", 0.25, 0.25, 0], ["Dy", "2b", 0.25, 0.25, 0.5], ["Te", "8m", 0.1054, 0.8946, 0.311]], "relaxed_in": "r²SCAN+rVV10", "starting_structure": "a guess, made by putting other elements into another crystal's structure, with its cell estimated from like compounds, by learned potentials and a fit to DFT's volumes"}, "values": {"electron_mass_mₑ": 0.6, "electron_masses_by_direction_mₑ": {"in the ab plane": 0.42, "along c": 3.7}, "electron_density_of_states_mass_mₑ": 2.2, "effective_density_of_conduction_states_at_300_K_per_cm3": 8.4e+19, "conduction_bottom_at": "near k = (0.29, 0.29, 0)", "distance_to_the_next_conduction_band_eV": 0.0, "hole_mass_mₑ": 0.39, "hole_masses_by_direction_mₑ": {"in the ab plane": 0.26, "along c": "over 50"}, "hole_density_of_states_mass_mₑ": 0.98, "effective_density_of_valence_states_at_300_K_per_cm3": 2.4e+19, "valence_top_at": "Γ", "distance_to_the_next_valence_band_eV": 0.77}, "ground_state": {"method": "r²SCAN+rVV10", "program": "our DFT code", "energy_above_hull_meV_per_atom": 0, "magnetic_order_without_4f_moments": "none"}, "notes_on_the_results": {"notes": ["Holes, whose edge lies at Γ: 0.26 mₑ in the ab plane and 160 along c, with a harmonic mean of 0.39. Their density-of-states mass, with all bands and valleys, is 0.98 mₑ. At the edge's own wavevector, the next band lies 0.84 eV lower. Among the states within 0.1 eV of the edge, that vertical distance falls to about 0.77 eV.", "The gap of these bands, 0.34 eV, is well under HSE06's with spin–orbit coupling, 0.63, so a light band's mass is probably too light."], "on_the_method": {"known_error": "These bands' gap is far from HSE06's, which our tests don't cover, and a light band's mass can then be off by a factor of two or more."}}, "run_times": {"this_property": ["Our DFT code, r²SCAN+rVV10 single point with band energies, 6 runs (12 atoms, 64 k-points): from 26 s (bands at 260 k-points) to 1.8 min (bands at 320 k-points) on 16 vCPUs, summing to 5.0 min.", "Our DFT code, r²SCAN+rVV10 single point with band energies (12 atoms, 64 k-points, bands at 1 k-point): 52 s on 4 vCPUs (Intel Xeon).", "BoltzTraP2, band interpolation and Boltzmann transport (12 atoms, 5 bands, 602 irreducible k-points): 8 s on 4 vCPUs (Intel Xeon).", "Together these used 83 vCPU-minutes."]}}